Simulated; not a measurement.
{"formula": "Ti5AlGe3", "space_group": "P6_3/mcm", "property": "magnetic ground state among collinear orders", "method": {"name": "r²SCAN", "program": "dft", "known_error": "On metals with no moment on V to Ni or in an f shell in our tests, it told rightly whether a magnet has a net moment or is an antiferromagnet in 4 of 7, gave moments to 7 of 18 that have no magnetic order, and made weak magnets' moments several times too large. Its competing phases and elements may have used any of our builds. Put on one zero, their energies agreed within 0.13 meV per atom in nine of ten, but about one magnetic run in fifty ended in another state."}, "notes": ["The moments are spins alone, and a site's is that within a sphere whose radius is about 0.4 of its atom's shortest bond.", "A label such as Ti1 counts that element's sites, in the structure's order."], "caution": "Some of these results are doubtful; see the notes after them.", "structure": {"cell": {"a": 7.796, "c": 5.355}, "sites": [["Ti", "4d", "1/3", "2/3", 0], ["Ti", "6g", 0.2819, 0, 0.25], ["Ge", "6g", 0.6185, 0, 0.25], ["Al", "2b", 0, 0, 0]], "relaxed_in": "r²SCAN", "starting_structure": "a guess, made by putting other elements into a known structure and scaling its cell"}, "values": {"magnetic_order": "antiferromagnetic", "kind_of_order_is_decided_in_this_method": true, "net_moment_μB_per_formula_unit": 0.0, "site_moments_μB": {"Ti1": [0.26, -0.26], "Ti2": [0.05, -0.05, 0.0]}, "list_of_orders": [{"order": "the ground state's order (spins opposed in half of the Ti1–Ti1 pairs at 2.68 Å and none at 4.50 Å)", "energy_meV_per_magnetic_atom": -4.9}, {"order": "spins opposed in half of the Ti1–Ti1 pairs at 2.68 Å and 1/3 at 4.50 Å", "energy_meV_per_magnetic_atom": -3.4}, {"order": "parallel spins (0.1 μB on Ti)", "energy_meV_per_magnetic_atom": 0}, {"order": "no moments", "energy_meV_per_magnetic_atom": 1.5}]}, "ground_state": {"method": "r²SCAN", "program": "dft", "energy_above_hull_meV_per_atom": 85}, "notes_on_the_results": {"notes": ["By their coarse meshes of k-points, the list's energies can be several meV off.", "Spins are opposed in half of the Ti1–Ti1 pairs at 2.68 Å. The spins form (001) layers 2.7 Å apart, two up and two down. Only some starts reach its moments, and DFT often gives such a metal moments that the real one lacks, so this one's may not be real.", "This is the lowest state found from 14 collinear starts. The list's distances and energies, per magnetic atom, are from rougher runs with fewer k-points, on the structure relaxed from parallel spins. With the two compared states relaxed and with the full k-points, this state lies 4.9 meV per magnetic atom below the state without moments. The list leaves out further states, from +4.3 up. The atoms that count as magnetic here are 2/5 of the Ti."]}}